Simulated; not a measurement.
{"formula": "Ta4Ir2N", "space_group": "Fd-3m", "property": "Bader charges", "method": {"name": "r²SCAN, with Bader's analysis of the density", "program": "our DFT code", "known_error": "In our tests on over 100 crystals, our DFT code's and VASP's mean charges of an element differed by 0.01 e in the median, and by about 0.3 e at most, in perchlorates, where our DFT code's match a calculation with all the electrons."}, "notes": ["Sites are numbered by element in the order of the structure's list, and are given only where an element's atoms differ by 0.05 e or more.", "A Bader charge is not an oxidation state: in a salt it's usually smaller, and in an alloy it also counts how the atoms share the space.", "Our own script averages the atoms' charges, and gives any maximum of the density on a bond between two like atoms of a non-metal or metalloid to those atoms.", "Electrons between the atoms, as in an electride, count as an atom's unless the density has a maximum there.", "The values leave out spin–orbit coupling."], "values": {"mean_charges_e": {"Ta": 1.42, "Ir": -1.91, "N": -1.85}, "charges_of_unlike_sites_e": {"Ta1": 1.36, "Ta2": 1.43}, "mean_basin_volumes_Å3": {"Ta": 13.2, "Ir": 20.9, "N": 10.4}}, "structure": {"origin_choice": 2, "cell": {"a": 11.889}, "sites": [["Ta", "16c", 0, 0, 0], ["Ta", "48f", 0.4396, 0.125, 0.125], ["Ir", "32e", 0.2159, 0.2159, 0.2159], ["N", "16d", 0.5, 0.5, 0.5]], "relaxed_in": "r²SCAN", "starting_structure": "a guess, made by putting other elements into another crystal's structure, and relaxing or resizing it with learned potentials"}, "ground_state": {"method": "r²SCAN", "program": "our DFT code", "energy_above_hull_meV_per_atom": 35, "magnetic_order": "none"}, "run_times": {"this_property": ["Our DFT code, r²SCAN single point with Bader charges (28 atoms, 6×6×6 k-mesh): 38 s on 16 vCPUs (Intel Xeon)."]}}